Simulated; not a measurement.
{"series": "The ideal strength of zinc-blende crystals in tension along [1 1 0]", "what_changes": "the crystal", "about": "These values are gathered from the members' own records, and the series may have further members that aren't given here. A pair of members is compared in the methods that have both. The methods disagree on it if two put it in opposite orders, each by more than any stated margin, and it's otherwise too close to tell if one is within that margin. Signs are counted likewise. A percentage is null where the mean size is within the margin. Agreement between methods doesn't show that they're right.", "quantities": [{"quantity": "the peak stress, in GPa", "methods_and_checks": ["The ideal strength is the first peak of the true stress against the engineering strain, along a path that keeps the cell's periodicity and the symmetry that the load leaves. It is an upper bound for a crystal with no defects, and real ones usually fail far below it. Each functional followed its own path in VASP 6.6.1 (a patched build), but any value of HSE06's is an estimate from a single point. On the cases calculated so far, the main method missed its check against published measurements, most of them taken from abstracts or at second hand: the limit in tension should be at least the strength of the best whiskers, nanowires and sheets, and was 2.4 times that at the median of 31 axes. But it was over 10% below in 5, mostly fcc metals along [1 1 0], whose measurements are themselves doubtful. Over all, the order was right in 84% of the pairs whose measurements differ by over 30%."], "members": [{"member": "zinc-blende BeSe", "r2SCAN": 15.5, "PBEsol": 15.8, "RPBE": 14.1, "HSE06": 16.2}, {"member": "zinc-blende BeTe", "r2SCAN": 11.7, "PBEsol": 12.1, "RPBE": 10.7, "HSE06": 12.3}, {"member": "zinc-blende BN", "note": "In r²SCAN the path becomes unstable at about 14.7% strain and 79.3 GPa, which is 92% of its highest stress, by a long elastic wave that runs along about (1, 0, 0) in x, y and z and moves the atoms along (0, 0, 1). Beyond that the crystal would leave this path. It may fail there, or turn into a less symmetric form that carries more, which wasn't followed.", "r2SCAN": 86.2, "PBEsol": 89.4, "RPBE": 80.1, "HSE06": 94.5}, {"member": "zinc-blende BP", "note": "In r²SCAN the path becomes unstable at about 21.5% strain and 42.9 GPa, which is 97% of its highest stress, by a soft phonon at Γ. Beyond that the crystal would leave this path. It may fail there, or turn into a less symmetric form that carries more, which wasn't followed.", "r2SCAN": 44.1, "PBEsol": 43.4, "RPBE": 40.5, "HSE06": 48.9}, {"member": "zinc-blende BAs", "r2SCAN": 33.5, "PBEsol": 32.4, "RPBE": 29.7, "HSE06": 38.1}, {"member": "zinc-blende AlN", "r2SCAN": 33.0, "PBEsol": 26.9, "RPBE": 30.0, "HSE06": 31.2}, {"member": "zinc-blende AlP", "r2SCAN": 19.0, "PBEsol": 14.8, "RPBE": 16.5, "HSE06": 19.0}, {"member": "zinc-blende AlAs", "r2SCAN": 15.7, "PBEsol": 12.3, "RPBE": 13.2, "HSE06": 16.2}, {"member": "zinc-blende AlSb", "note": "HSE06's estimate is rough, since on its coarser k-mesh the same estimate of r²SCAN's own stress is 16% off.", "r2SCAN": 10.8, "PBEsol": 8.47, "RPBE": 9.23, "HSE06": 11.3}, {"member": "zinc-blende SiC", "r2SCAN": 57.0, "PBEsol": 53.3, "RPBE": 50.9, "HSE06": 59.3}, {"member": "zinc-blende CuI", "note": "In r²SCAN the path becomes unstable at about 16.6% strain and 4.73 GPa, which is 97% of its highest stress, by a soft phonon at q = (0, 0, 1). Beyond that the crystal would leave this path. It may fail there, or turn into a less symmetric form that carries more, which wasn't followed.", "r2SCAN": 4.85, "PBEsol": 5.64, "RPBE": 3.36, "HSE06": 4.57}, {"member": "zinc-blende ZnS", "r2SCAN": 11.9, "PBEsol": 11.8, "RPBE": 9.74, "HSE06": 12.1}, {"member": "zinc-blende ZnSe", "r2SCAN": 9.8, "PBEsol": 9.58, "RPBE": 7.83, "HSE06": 9.99}, {"member": "zinc-blende ZnTe", "r2SCAN": 7.7, "PBEsol": 7.61, "RPBE": 6.02, "HSE06": 7.78}, {"member": "zinc-blende GaN", "r2SCAN": 35.0, "PBEsol": 32.6, "RPBE": 29.2, "HSE06": 35.8}, {"member": "zinc-blende GaP", "r2SCAN": 17.5, "PBEsol": 15.5, "RPBE": 14.4, "HSE06": 19.3}, {"member": "zinc-blende GaAs", "note": "HSE06's estimate is rough, since on its coarser k-mesh the same estimate of r²SCAN's own stress is 11% off.", "r2SCAN": 13.6, "PBEsol": 11.7, "RPBE": 10.9, "HSE06": 14.1}, {"member": "zinc-blende GaSb", "note": "HSE06's estimate is rough, since on its coarser k-mesh the same estimate of r²SCAN's own stress is 20% off.", "r2SCAN": 9.41, "PBEsol": 7.88, "RPBE": 7.66, "HSE06": 9.85}, {"member": "zinc-blende CdS", "r2SCAN": 5.48, "PBEsol": 5.97, "RPBE": 6.5, "HSE06": 6.9}, {"member": "zinc-blende CdSe", "r2SCAN": 5.09, "PBEsol": 5.24, "RPBE": 5.58, "HSE06": 6.35}, {"member": "zinc-blende CdTe", "note": "HSE06's estimate is rough, since on its coarser k-mesh the same estimate of r²SCAN's own stress is 5% off.", "r2SCAN": 4.93, "PBEsol": 4.93, "RPBE": 4.53, "HSE06": 5.74}, {"member": "zinc-blende InP", "r2SCAN": 11.5, "PBEsol": 10.3, "RPBE": 9.95, "HSE06": 13.0}, {"member": "zinc-blende InAs", "note": "HSE06's estimate is rough, since on its coarser k-mesh the same estimate of r²SCAN's own stress is 10% off.", "r2SCAN": 9.32, "PBEsol": 8.06, "RPBE": 7.87, "HSE06": 10.8}, {"member": "zinc-blende InSb", "r2SCAN": 6.92, "PBEsol": 5.91, "RPBE": 5.89, "HSE06": 7.83}], "agreement": {"margin": 0.2, "all methods": {"on_each_member's_sign": {"agree": 24, "disagree": 0}, "on_each_pair's_order": {"agree": 253, "disagree": 15, "too_close_to_tell": 8}}, "PBEsol against r2SCAN": {"on_each_member's_sign": {"agree": 24, "disagree": 0}, "on_each_pair's_order": {"agree": 260, "disagree": 6, "too_close_to_tell": 10}, "mean_difference": -1.16, "mean_absolute_difference_as_percent_of_the_mean_size": 8.0, "mean_absolute_difference_in_changes_between_members_as_percent_of_their_mean_size": 11.4}, "RPBE against r2SCAN": {"on_each_member's_sign": {"agree": 24, "disagree": 0}, "on_each_pair's_order": {"agree": 260, "disagree": 6, "too_close_to_tell": 10}, "mean_difference": -2.3, "mean_absolute_difference_as_percent_of_the_mean_size": 12.1, "mean_absolute_difference_in_changes_between_members_as_percent_of_their_mean_size": 10.7}, "HSE06 against r2SCAN": {"on_each_member's_sign": {"agree": 24, "disagree": 0}, "on_each_pair's_order": {"agree": 264, "disagree": 4, "too_close_to_tell": 8}, "mean_difference": 1.32, "mean_absolute_difference_as_percent_of_the_mean_size": 7.5, "mean_absolute_difference_in_changes_between_members_as_percent_of_their_mean_size": 10.3}}}, {"quantity": "the strain at the peak, in per cent", "methods_and_checks": ["The ideal strength is the first peak of the true stress against the engineering strain, along a path that keeps the cell's periodicity and the symmetry that the load leaves. It is an upper bound for a crystal with no defects, and real ones usually fail far below it. Each functional followed its own path in VASP 6.6.1 (a patched build), but any value of HSE06's is an estimate from a single point. On the cases calculated so far, the main method missed its check against published measurements, most of them taken from abstracts or at second hand: the limit in tension should be at least the strength of the best whiskers, nanowires and sheets, and was 2.4 times that at the median of 31 axes. But it was over 10% below in 5, mostly fcc metals along [1 1 0], whose measurements are themselves doubtful. Over all, the order was right in 84% of the pairs whose measurements differ by over 30%."], "members": [{"member": "zinc-blende BeSe", "r2SCAN": 25.0, "PBEsol": 27.5, "RPBE": 25.0}, {"member": "zinc-blende BeTe", "r2SCAN": 25.0, "PBEsol": 27.5, "RPBE": 25.0}, {"member": "zinc-blende BN", "note": "In r²SCAN the path becomes unstable at about 14.7% strain and 79.3 GPa, which is 92% of its highest stress, by a long elastic wave that runs along about (1, 0, 0) in x, y and z and moves the atoms along (0, 0, 1). Beyond that the crystal would leave this path. It may fail there, or turn into a less symmetric form that carries more, which wasn't followed.", "r2SCAN": 22.5, "PBEsol": 22.5, "RPBE": 20.0}, {"member": "zinc-blende BP", "note": "In r²SCAN the path becomes unstable at about 21.5% strain and 42.9 GPa, which is 97% of its highest stress, by a soft phonon at Γ. Beyond that the crystal would leave this path. It may fail there, or turn into a less symmetric form that carries more, which wasn't followed.", "r2SCAN": 27.5, "PBEsol": 30.0, "RPBE": 27.5}, {"member": "zinc-blende BAs", "r2SCAN": 25.0, "PBEsol": 22.5, "RPBE": 22.5}, {"member": "zinc-blende AlN", "r2SCAN": 18.6, "PBEsol": 17.5, "RPBE": 19.3}, {"member": "zinc-blende AlP", "r2SCAN": 27.5, "PBEsol": 20.0, "RPBE": 25.0}, {"member": "zinc-blende AlAs", "r2SCAN": 27.5, "PBEsol": 20.0, "RPBE": 25.0}, {"member": "zinc-blende AlSb", "note": "HSE06's estimate is rough, since on its coarser k-mesh the same estimate of r²SCAN's own stress is 16% off.", "r2SCAN": 25.0, "PBEsol": 17.5, "RPBE": 22.5}, {"member": "zinc-blende SiC", "r2SCAN": 30.0, "PBEsol": 30.0, "RPBE": 30.0}, {"member": "zinc-blende CuI", "note": "In r²SCAN the path becomes unstable at about 16.6% strain and 4.73 GPa, which is 97% of its highest stress, by a soft phonon at q = (0, 0, 1). Beyond that the crystal would leave this path. It may fail there, or turn into a less symmetric form that carries more, which wasn't followed.", "r2SCAN": 20.0, "PBEsol": 20.0, "RPBE": 15.0}, {"member": "zinc-blende ZnS", "r2SCAN": 27.5, "PBEsol": 25.0, "RPBE": 25.0}, {"member": "zinc-blende ZnSe", "r2SCAN": 27.5, "PBEsol": 25.0, "RPBE": 25.0}, {"member": "zinc-blende ZnTe", "r2SCAN": 27.5, "PBEsol": 25.0, "RPBE": 25.0}, {"member": "zinc-blende GaN", "r2SCAN": 27.5, "PBEsol": 25.0, "RPBE": 27.5}, {"member": "zinc-blende GaP", "r2SCAN": 25.0, "PBEsol": 21.2, "RPBE": 25.0}, {"member": "zinc-blende GaAs", "note": "HSE06's estimate is rough, since on its coarser k-mesh the same estimate of r²SCAN's own stress is 11% off.", "r2SCAN": 25.0, "PBEsol": 20.0, "RPBE": 25.0}, {"member": "zinc-blende GaSb", "note": "HSE06's estimate is rough, since on its coarser k-mesh the same estimate of r²SCAN's own stress is 20% off.", "r2SCAN": 22.5, "PBEsol": 18.8, "RPBE": 22.5}, {"member": "zinc-blende CdS", "r2SCAN": 17.5, "PBEsol": 17.5, "RPBE": 27.5}, {"member": "zinc-blende CdSe", "r2SCAN": 20.0, "PBEsol": 20.0, "RPBE": 27.5}, {"member": "zinc-blende CdTe", "note": "HSE06's estimate is rough, since on its coarser k-mesh the same estimate of r²SCAN's own stress is 5% off.", "r2SCAN": 23.8, "PBEsol": 20.0, "RPBE": 27.5}, {"member": "zinc-blende InP", "r2SCAN": 24.1, "PBEsol": 20.0, "RPBE": 25.0}, {"member": "zinc-blende InAs", "note": "HSE06's estimate is rough, since on its coarser k-mesh the same estimate of r²SCAN's own stress is 10% off.", "r2SCAN": 22.5, "PBEsol": 18.9, "RPBE": 27.5}, {"member": "zinc-blende InSb", "r2SCAN": 22.5, "PBEsol": 17.5, "RPBE": 25.0}], "agreement": {"margin": 2.0, "all methods": {"on_each_member's_sign": {"agree": 24, "disagree": 0}, "on_each_pair's_order": {"agree": 82, "disagree": 80, "too_close_to_tell": 114}}, "PBEsol against r2SCAN": {"on_each_member's_sign": {"agree": 24, "disagree": 0}, "on_each_pair's_order": {"agree": 143, "disagree": 22, "too_close_to_tell": 111}, "mean_difference": -2.4, "mean_absolute_difference_as_percent_of_the_mean_size": 12.4, "mean_absolute_difference_in_changes_between_members_as_percent_of_their_mean_size": 94.6}, "RPBE against r2SCAN": {"on_each_member's_sign": {"agree": 24, "disagree": 0}, "on_each_pair's_order": {"agree": 110, "disagree": 49, "too_close_to_tell": 117}, "mean_difference": 0.221, "mean_absolute_difference_as_percent_of_the_mean_size": 9.4, "mean_absolute_difference_in_changes_between_members_as_percent_of_their_mean_size": 100.0}}}]}